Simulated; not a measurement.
{"material": "I4/mmm Hf₃Te₂(001) on F-43m CdTe(110)", "family": "metals on semiconductors and insulators", "design": {"substrate": "CdTe", "film": "Hf3Te2", "fit": 1}, "method": "One abrupt interface between two stoichiometric slabs in vacuum, at 0 K, with the film strained to the substrate. Indices are on the axes of each space group's standard setting. Each crystal was relaxed beforehand in r²SCAN+rVV10 in VASP. The learned potential PET-MAD ranked its faces and endings, and with D3 chose the arrangement, and but for magnetic metals and some other magnets set the film's thinning and inner displacements and each slab's far face, which DFT holds as they are. r²SCAN+rVV10 in our DFT code (PAW, 480 eV, dipole correction) relaxed up to 6 Å on each side of the interface, and the same atoms of each slab alone, for up to three pairs of endings. The values are those of the pair with the highest work of separation less the cost of its two cuts, which is the potential's less what the bare slabs gain in DFT. Band edges are those of the unstrained bulk crystals in HSE06, plus any spin–orbit shift from r²SCAN in VASP, lined up by the atoms' potentials in each slab's middle, and followed to the interface along any field there.", "check_against_measurements": {"summary": "The barriers were compared with published measurements on 249 pairs, whatever face was measured and with a pair's two barriers related by its measured gap, and were 0.45 eV off for electrons and 0.53 for holes (root mean square), with the largest misses on wide gaps. Their differences between two substrates under one metal beat predicting none, though for electrons only narrowly without the gaps of over 5 eV, but those between two metals on one substrate didn't: they were 0.44 eV off against 0.38, though 70% of those measured at 0.2 eV or more had the right sign. The works were compared with those of 62 pairs, mostly from liquid drops on ceramics or glass and then raised by 28% (the median by which the solid metals' calculated surface energies exceed their liquids' measured surface tensions), and were 0.76 J/m² too high on average, most of all on nitrides, SiC and diamond, and their differences were worse than predicting none (1.04 against 0.54 J/m²). The dipole is unchecked. Where two metals' barriers were calculated to differ by 0.65 eV or more, the measured difference was typically a third of that, so a ranking of metals is the calculation's, and may not hold in real contacts. The 25 electron barriers that were calculated at 0.6 eV or less, with 1.5 eV or more for holes, were 0.5 eV too low on average. About a fifth of the library was added after this comparison: most of its magnets, ordered alloys and semimetals, every crystal of over 24 atoms, and those with Pr, Nd or a noble gas. Eleven electron barriers with those metals, seven of them Cr's, were then 0.77 eV off, or 0.43 without Cr on BN, which was 2.2 eV too low. Three more were stopped unfinished.", "properties": {"electron barrier": {"bar": "missed, with an error in a change of substrate of 0.63 eV, against a bar of 0.40 and 1.31 for predicting no change", "least_change_taken_as_resolved": "0.65 eV"}, "hole barrier": {"bar": "missed, with an error in a change of substrate of 0.80 eV, against a bar of 0.40 and 1.71 for predicting no change", "least_change_taken_as_resolved": "0.8 eV"}}, "failed": {"a barrier's change between two metals on one substrate": "an error of 0.44 eV, against a bar of 0.40 and 0.38 for predicting no change", "work of separation": "an error in a change of 1.04 J/m², against a bar of 0.45 and 0.54 for predicting no change"}}, "warnings": ["Nothing tests how far the two crystals would react in time, or whether this interface could be grown. Other faces, endings or oxygen contents can give very different values."], "caution": "Some of these results are doubtful; see the notes after them.", "substrate": {"formula": "CdTe", "space_group": "F-43m", "lattice_lengths_A": [6.527, 6.527, 6.527], "face": "(110)", "cells_in_the_ending": 1, "outer_planes_before_relaxing": "CdTe, CdTe at 2.3 Å", "on_the_relaxed_bare_face": "each element's outermost atom lies at a depth of 0.0 Å for Te and 0.8 Å for Cd", "hse06_gap_eV": 1.29, "r2scan_rvv10_gap_without_spin_orbit_coupling_eV": 1.17, "spin_orbit_coupling_included": true, "bare_ionisation_energy_eV": 5.45, "bare_electron_affinity_eV": 4.15}, "film": {"formula": "Hf3Te2", "space_group": "I4/mmm", "lattice_lengths_A": [3.68, 3.68, 18.276], "face": "(001)", "cells_in_the_ending": 1, "outer_planes_before_relaxing": "Te, Hf at 1.3 Å", "on_the_relaxed_bare_face": "each element's outermost atom lies at a depth of 0.0 Å for Te and 1.3 Å for Hf", "note": "The lattice lengths are the unstrained crystal's, and the bare levels the strained film's.", "bare_work_function_eV": 4.09}, "fit": "9 cells of Hf₃Te₂(001) on 4 of CdTe(110), with [3-10] along [1-1-1], in 120.5 Å² and 170 atoms; the film is strained by +2.4% and −3.5% in the plane and +0.5% along its normal", "values": {"electron_barrier_eV": 0.05, "hole_barrier_eV": 1.24, "work_of_separation_J_per_m2": 0.23, "shortest_distance_across_A": 3.79, "interface_dipole_eV": -0.11}, "standard_errors": {"electron_barrier_eV": 0.2, "hole_barrier_eV": 0.2, "interface_dipole_eV": 0.2}, "definitions": {"electron_barrier_eV": "The substrate's conduction edge less the Fermi level.", "hole_barrier_eV": "The Fermi level less the substrate's valence edge.", "work_of_separation_J_per_m2": "The energy to part the interface into two relaxed slabs, with the film still strained.", "shortest_distance_across_A": "The shortest distance between an atom of the substrate and one of the film.", "interface_dipole_eV": "How far joining raises the film's levels against the substrate's, from where a common vacuum level puts them.", "standard_errors": "Rough allowances for tied endings, a field in a slab, charge in r²SCAN's bands or a semimetal's gap on the k-mesh. They aren't statistical, and leave out the method's own error."}, "search": ["the learned potential PET-MAD, with D3's dispersion, relaxed 32 placings, and has a work of separation of 0.24 J/m² for this one", "CdTe ends, before relaxing and in one cell of its face, in CdTe, CdTe at 2.3 Å", "Hf₃Te₂ ends, before relaxing and in one cell of its face, in Te, Hf at 1.3 Å"], "other_endings": [], "bonding": "shortest distance across 3.79 Å (Te–Te, the film's atom first); contacts within 1.17 times their covalent radii and 0.7 Å of both atoms' shortest: none", "structure": {"cell_A": [[9.23, 6.527, 0.0], [-9.23, 6.527, 0.0], [0.0, 0.0, 53.76]], "symbols": "Cd Te Cd Te Cd Te Cd Te Cd Te Cd Te Cd Te Cd Te Cd Te Cd Te Cd Te Cd Te Cd Te Cd Te Cd Te Cd Te Cd Te Cd Te Cd Te Cd Te Cd Te Cd Te Cd Te Cd Te Cd Te Cd Te Cd Te Cd Te Cd Te Cd Te Cd Te Cd Te Cd Te Cd Te Cd Te Cd Te Cd Te Cd Te Cd Te Cd Te Te Hf Hf Hf Te Te Hf Hf Hf Te Te Hf Hf Hf Te Te Hf Hf Hf Te Te Hf Hf Hf Te Te Hf Hf Hf Te Te Hf Hf Hf Te Te Hf Hf Hf Te Te Hf Hf Hf Te Te Hf Hf Hf Te Te Hf Hf Hf Te Te Hf Hf Hf Te Te Hf Hf Hf Te Te Hf Hf Hf Te Te Hf Hf Hf Te Te Hf Hf Hf Te Te Hf Hf Hf Te Te Hf Hf Hf Te", "substrate_atoms": 80, "positions_from_the_learned_potential_A": [[-2.31, 10.26, 7.9], [4.61, 5.04, 7.09], [-4.62, 6.46, 9.51], [-2.31, 8.11, 9.64], [-2.31, 9.79, 11.9], [4.62, 4.9, 11.9], [4.62, 6.53, 14.21], [-2.31, 8.16, 14.21], [-2.31, 9.79, 16.52], [4.62, 4.9, 16.52], [-4.62, 6.53, 18.83], [-2.31, 8.16, 18.83], [-2.31, 9.79, 21.13], [4.62, 4.9, 21.13], [-4.62, 6.53, 23.44], [-2.31, 8.16, 23.44], [-2.3, 9.74, 25.79], [4.6, 4.83, 25.7], [-4.58, 7.0, 27.5], [-2.27, 8.35, 28.23], [2.3, 3.73, 7.9], [-0.0, 5.04, 7.09], [-0.0, 12.99, 9.51], [-6.93, 8.11, 9.64], [2.31, 3.26, 11.9], [0.0, 4.9, 11.9], [0.0, 6.53, 14.21], [2.31, 1.63, 14.21], [2.31, 3.26, 16.52], [0.0, 4.9, 16.52], [0.0, 0.0, 18.83], [2.31, 1.63, 18.83], [2.31, 3.26, 21.13], [0.0, 4.9, 21.13], [0.0, 0.0, 23.44], [2.31, 1.63, 23.44], [2.3, 3.19, 25.82], [0.01, 4.86, 25.73], [0.03, 0.43, 27.49], [2.32, 1.76, 28.25], [2.3, 10.26, 7.9], [-0.0, 11.57, 7.09], [-0.0, 6.46, 9.51], [2.3, 8.11, 9.64], [2.31, 9.79, 11.9], [0.0, 11.42, 11.9], [0.0, 13.05, 14.21], [2.31, 8.16, 14.21], [2.31, 9.79, 16.52], [0.0, 11.42, 16.52], [0.0, 6.53, 18.83], [2.31, 8.16, 18.83], [2.31, 9.79, 21.13], [0.0, 11.42, 21.13], [0.0, 6.53, 23.44], [2.31, 8.16, 23.44], [2.34, 9.77, 25.76], [0.01, 11.38, 25.71], [0.03, 6.99, 27.49], [2.34, 8.35, 28.17], [-2.31, 3.73, 7.9], [-4.62, 5.04, 7.09], [4.61, 6.46, 9.51], [6.92, 8.11, 9.64], [-2.31, 3.26, 11.9], [-4.62, 4.9, 11.9], [-4.62, 6.53, 14.21], [6.92, 8.16, 14.21], [-2.31, 3.26, 16.52], [-4.62, 4.9, 16.52], [4.62, 6.53, 18.83], [6.92, 8.16, 18.83], [-2.31, 3.26, 21.13], [-4.62, 4.9, 21.13], [4.62, 6.53, 23.44], [-2.31, 1.63, 23.44], [-2.29, 3.2, 25.8], [-4.58, 4.87, 25.73], [4.62, 6.95, 27.46], [-2.3, 1.73, 28.2], [6.35, 7.27, 46.67], [-0.32, 1.11, 45.34], [6.35, 7.27, 43.65], [-0.32, 1.11, 41.94], [6.34, 7.28, 40.62], [-0.32, 1.11, 37.52], [6.34, 7.28, 36.2], [-0.32, 1.1, 34.5], [6.34, 7.28, 32.8], [3.78, 6.91, 31.47], [4.29, 4.37, 46.67], [-2.37, 11.26, 45.34], [4.3, 4.37, 43.65], [-2.37, 11.27, 41.94], [4.29, 4.38, 40.62], [-2.37, 11.26, 37.52], [4.29, 4.38, 36.2], [-2.37, 11.27, 34.49], [4.29, 4.37, 32.79], [1.73, 4.02, 31.47], [-6.99, 8.0, 46.67], [-4.42, 8.36, 45.34], [-6.99, 8.0, 43.65], [-4.42, 8.36, 41.94], [-6.99, 8.0, 40.62], [-4.43, 8.36, 37.52], [-6.99, 8.0, 36.2], [-4.43, 8.37, 34.5], [-6.99, 8.0, 32.81], [-0.32, 1.11, 31.47], [3.27, 9.45, 46.67], [-3.4, 3.29, 45.34], [3.27, 9.45, 43.65], [-3.4, 3.29, 41.94], [3.27, 9.45, 40.62], [-3.4, 3.29, 37.52], [3.27, 9.45, 36.2], [-3.39, 3.3, 34.5], [3.26, 9.45, 32.8], [0.69, 9.09, 31.48], [1.22, 6.55, 46.67], [3.78, 6.91, 45.34], [1.22, 6.55, 43.65], [3.78, 6.91, 41.94], [1.22, 6.55, 40.62], [3.78, 6.91, 37.52], [1.22, 6.55, 36.2], [3.78, 6.9, 34.5], [1.21, 6.55, 32.8], [-1.35, 6.18, 31.47], [-0.83, 3.65, 46.67], [1.73, 4.01, 45.34], [-0.83, 3.65, 43.65], [1.73, 4.01, 41.94], [-0.84, 3.65, 40.62], [1.73, 4.01, 37.52], [-0.84, 3.65, 36.2], [1.74, 4.02, 34.5], [-0.84, 3.64, 32.8], [-3.41, 3.29, 31.48], [0.19, 11.63, 46.67], [-6.48, 5.46, 45.34], [0.19, 11.62, 43.65], [-6.47, 5.46, 41.94], [0.19, 11.63, 40.62], [-6.48, 5.46, 37.52], [0.19, 11.63, 36.2], [-6.48, 5.45, 34.49], [0.19, 11.63, 32.79], [-2.38, 11.27, 31.45], [-1.86, 8.72, 46.67], [0.7, 9.09, 45.34], [-1.86, 8.72, 43.65], [0.7, 9.09, 41.94], [-1.86, 8.73, 40.62], [0.7, 9.09, 37.52], [-1.86, 8.73, 36.2], [0.7, 9.09, 34.5], [-1.87, 8.73, 32.8], [-4.43, 8.37, 31.48], [-3.91, 5.82, 46.67], [-1.35, 6.19, 45.34], [-3.91, 5.82, 43.65], [-1.35, 6.19, 41.94], [-3.91, 5.83, 40.62], [-1.35, 6.19, 37.52], [-3.91, 5.83, 36.2], [-1.35, 6.18, 34.5], [-3.92, 5.83, 32.8], [-6.48, 5.46, 31.45]], "relaxed_positions_A": [[-2.31, 10.26, 7.9], [4.61, 5.04, 7.09], [-4.62, 6.46, 9.51], [-2.31, 8.11, 9.64], [-2.31, 9.79, 11.9], [4.62, 4.9, 11.9], [4.62, 6.53, 14.21], [-2.31, 8.16, 14.21], [-2.31, 9.79, 16.52], [4.62, 4.9, 16.52], [-4.62, 6.53, 18.83], [-2.31, 8.16, 18.83], [-2.31, 9.79, 21.13], [4.62, 4.9, 21.13], [-4.62, 6.53, 23.44], [-2.31, 8.16, 23.44], [-2.3, 9.73, 25.81], [4.61, 4.82, 25.69], [-4.56, 6.98, 27.52], [-2.26, 8.35, 28.23], [2.3, 3.73, 7.9], [-0.0, 5.04, 7.09], [-0.0, 12.99, 9.51], [-6.93, 8.11, 9.64], [2.31, 3.26, 11.9], [0.0, 4.9, 11.9], [0.0, 6.53, 14.21], [2.31, 1.63, 14.21], [2.31, 3.26, 16.52], [0.0, 4.9, 16.52], [0.0, 0.0, 18.83], [2.31, 1.63, 18.83], [2.31, 3.26, 21.13], [0.0, 4.9, 21.13], [0.0, 0.0, 23.44], [2.31, 1.63, 23.44], [2.3, 3.18, 25.83], [0.01, 4.86, 25.72], [0.04, 0.41, 27.49], [2.33, 1.75, 28.25], [2.3, 10.26, 7.9], [-0.0, 11.57, 7.09], [-0.0, 6.46, 9.51], [2.3, 8.11, 9.64], [2.31, 9.79, 11.9], [0.0, 11.42, 11.9], [0.0, 13.05, 14.21], [2.31, 8.16, 14.21], [2.31, 9.79, 16.52], [0.0, 11.42, 16.52], [0.0, 6.53, 18.83], [2.31, 8.16, 18.83], [2.31, 9.79, 21.13], [0.0, 11.42, 21.13], [0.0, 6.53, 23.44], [2.31, 8.16, 23.44], [2.34, 9.76, 25.78], [0.01, 11.37, 25.69], [0.04, 6.99, 27.5], [2.36, 8.34, 28.17], [-2.31, 3.73, 7.9], [-4.62, 5.04, 7.09], [4.61, 6.46, 9.51], [6.92, 8.11, 9.64], [-2.31, 3.26, 11.9], [-4.62, 4.9, 11.9], [-4.62, 6.53, 14.21], [6.92, 8.16, 14.21], [-2.31, 3.26, 16.52], [-4.62, 4.9, 16.52], [4.62, 6.53, 18.83], [6.92, 8.16, 18.83], [-2.31, 3.26, 21.13], [-4.62, 4.9, 21.13], [4.62, 6.53, 23.44], [-2.31, 1.63, 23.44], [-2.29, 3.2, 25.81], [-4.58, 4.87, 25.72], [4.63, 6.95, 27.46], [-2.28, 1.73, 28.18], [6.34, 7.28, 46.7], [-0.33, 1.11, 45.38], [6.34, 7.28, 43.69], [-0.33, 1.12, 41.98], [6.33, 7.28, 40.66], [-0.33, 1.11, 37.56], [6.34, 7.28, 36.24], [-0.33, 1.11, 34.52], [6.34, 7.28, 32.82], [3.78, 6.91, 31.48], [4.29, 4.38, 46.7], [-2.38, 11.27, 45.38], [4.29, 4.38, 43.69], [-2.38, 11.27, 41.98], [4.28, 4.38, 40.66], [-2.38, 11.27, 37.56], [4.28, 4.38, 36.24], [-2.38, 11.27, 34.51], [4.29, 4.38, 32.81], [1.72, 4.02, 31.48], [-7.0, 8.0, 46.7], [-4.43, 8.36, 45.38], [-7.0, 8.0, 43.69], [-4.43, 8.37, 41.98], [-7.0, 8.0, 40.66], [-4.43, 8.37, 37.56], [-7.0, 8.0, 36.24], [-4.44, 8.37, 34.52], [-7.0, 8.0, 32.81], [-0.33, 1.12, 31.48], [3.26, 9.45, 46.7], [-3.41, 3.29, 45.38], [3.26, 9.45, 43.69], [-3.41, 3.29, 41.98], [3.26, 9.45, 40.66], [-3.41, 3.29, 37.56], [3.26, 9.45, 36.24], [-3.41, 3.3, 34.52], [3.25, 9.45, 32.82], [0.69, 9.09, 31.49], [1.21, 6.55, 46.7], [3.77, 6.91, 45.38], [1.21, 6.55, 43.69], [3.77, 6.92, 41.98], [1.21, 6.55, 40.66], [3.77, 6.92, 37.56], [1.21, 6.55, 36.24], [3.77, 6.91, 34.52], [1.21, 6.56, 32.82], [-1.35, 6.18, 31.47], [-0.84, 3.65, 46.7], [1.72, 4.01, 45.38], [-0.84, 3.65, 43.69], [1.72, 4.02, 41.98], [-0.84, 3.65, 40.66], [1.72, 4.02, 37.56], [-0.84, 3.65, 36.24], [1.73, 4.02, 34.52], [-0.84, 3.65, 32.82], [-3.41, 3.3, 31.49], [0.18, 11.63, 46.7], [-6.48, 5.46, 45.38], [0.18, 11.63, 43.69], [-6.48, 5.47, 41.98], [0.18, 11.63, 40.66], [-6.49, 5.47, 37.56], [0.18, 11.63, 36.24], [-6.49, 5.46, 34.51], [0.18, 11.63, 32.81], [-2.38, 11.27, 31.46], [-1.87, 8.73, 46.7], [0.69, 9.09, 45.38], [-1.87, 8.73, 43.69], [0.7, 9.09, 41.98], [-1.87, 8.73, 40.66], [0.69, 9.09, 37.56], [-1.87, 8.73, 36.24], [0.69, 9.1, 34.52], [-1.87, 8.73, 32.81], [-4.44, 8.37, 31.49], [-3.92, 5.83, 46.7], [-1.36, 6.19, 45.38], [-3.92, 5.83, 43.69], [-1.36, 6.19, 41.98], [-3.92, 5.83, 40.66], [-1.36, 6.19, 37.56], [-3.92, 5.83, 36.24], [-1.36, 6.18, 34.52], [-3.92, 5.83, 32.81], [-6.48, 5.46, 31.46]], "largest_force_eV_per_A": 0.023}, "notes_on_the_results": {"known_limit": "Against measurements of liquid metals on crystals with a gap, this method's works of separation did worse than predicting no change. They are those of ideal, clean faces, and can be many times the measured ones, above all on diamond, SiC and nitrides. Our DFT code often warns that a k-mesh, which is shifted off Γ, lacks the crystal's symmetry. For 107 bulk crystals with that warning, the HSE06 gaps were within 0.1 eV of VASP's. Its effect on the slabs is untested. ", "warnings": ["The Fermi level has reached r²SCAN's own conduction band, whose carriers hold it back, so the barriers are less sure. The edges are read just behind the relaxed atoms."]}, "run_times": ["structure search with the learned potential PET-MAD and D3 (170 atoms): 143 s on 16 vCPUs (Intel Xeon).", "r²SCAN+rVV10 potentials and edges of a bulk crystal in our DFT code (2 atoms): 4 s on 16 vCPUs (AMD EPYC).", "HSE06 band edges of a bulk crystal in our DFT code (2 atoms): 9 s on 16 vCPUs (AMD EPYC).", "r²SCAN+rVV10 relaxation of a slab in our DFT code, 3 runs (80 to 170 atoms): 87 to 1,191 s each on 16 vCPUs (Intel Xeon).", "r²SCAN+rVV10 single point of a slab in our DFT code (170 atoms): 855 s on 60 vCPUs (Intel Xeon).", "r²SCAN+rVV10 single point of a slab in our DFT code, 2 runs (80 to 90 atoms): 358 to 518 s each on 16 vCPUs (Intel Xeon)."]}